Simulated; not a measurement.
{"formula": "FrNa4I5", "space_group": "C2/m", "property": "Bader charges", "method": {"name": "r²SCAN+rVV10, with Bader's analysis of the density", "program": "our DFT code", "known_error": "In our tests on over 100 crystals, our DFT code's and VASP's mean charges of an element differed by 0.01 e in the median, and by about 0.3 e at most, in perchlorates, where our DFT code's match a calculation with all the electrons."}, "notes": ["A Bader charge is not an oxidation state: in a salt it's usually smaller, and in an alloy it also counts how the atoms share the space.", "Our own script averages the atoms' charges, and gives any maximum of the density on a bond between two like atoms of a non-metal or metalloid to those atoms.", "The values leave out spin–orbit coupling.", "The remaining notes are on the crystal's structure and ground state.", "Nearly all the compounds of Fr from which the hull is built are copies of like elements' compounds, so a missing competing phase is likelier than usual.", "The gap of a halide in r²SCAN+rVV10 is typically 25 to 35% too narrow, by our tests.", "With spin–orbit coupling a gap in r²SCAN+rVV10 is usually too narrow, so it needn't be nearer the real one than the gap without."], "structure": {"cell": {"a": 15.2, "b": 4.618, "c": 12.44, "beta": 118.45}, "sites": [["Fr", "2a", 0, 0, 0], ["Na", "4i", 0.1894, 0, 0.7552], ["Na", "4i", 0.4063, 0, 0.5977], ["I", "2c", 0, 0, 0.5], ["I", "4i", 0.2071, 0, 0.33], ["I", "4i", 0.3875, 0, 0.144]], "relaxed_in": "r²SCAN+rVV10", "starting_structure": "a guess, made by putting other elements into another crystal's structure, with its cell estimated from like compounds, by learned potentials and a fit to DFT's volumes"}, "values": {"mean_charges_e": {"Fr": 0.81, "Na": 0.87, "I": -0.86}, "mean_basin_volumes_Å3": {"Fr": 45.2, "Na": 10.7, "I": 58.6}}, "ground_state": {"method": "r²SCAN+rVV10", "program": "our DFT code", "energy_above_hull_meV_per_atom": 52, "magnetic_order": "none"}, "run_times": {"this_property": ["Our DFT code, r²SCAN+rVV10 single point with Bader charges (10 atoms, 108 k-points): 9 s on 16 vCPUs (AMD EPYC)."]}}